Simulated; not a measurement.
{"title": "Diffusion of Cd through IrSi, as an interstitial", "series": ["Cd in silicides, between the sites", "Guests in IrSi, between the sites"], "method": "Plane-wave PAW DFT in our DFT code, in a neutral periodic cell of the ideal crystal, of fixed size, at 0 K, with no zero-point energy or spin–orbit coupling. The learned potential PET-OMat-S 1.0 proposed starting structures, and gives none of the values. r²SCAN relaxed them with quicker settings: a 2×2×2 k-mesh, a smearing of 0.2 eV, coarser grids, larger cores for a host's late metals, and plane waves that fade out around 390 eV. r²SCAN's energies are single points at those structures, on a 6×6×5 mesh (interpolated from a coarser one) with that cutoff at 570 eV and a search for lower electronic and magnetic states, and are extrapolated from a smearing of 0.1 eV to none. PBEsol, RPBE and optB86b-vdW gave single points on the coarse mesh, with spin only where r²SCAN has moments and with those structures stretched to each one's own lattice, and take r²SCAN's correction for the mesh.", "search": "The potential found 29 forms and tried 101 paths between them. r²SCAN then made 28 relaxations, screened the saddles that could matter by single points, and made 15 climbing-image elastic bands, from bent starts. No saddle's vibrations were calculated. The search lets the guest push out a host atom that stays near, but adds no other defect to the ideal crystal. This is diffusion through the perfect lattice, while in a real film grain boundaries are often much faster.", "definitions": "The migration barrier is the highest saddle of the lowest path found on which the guest can travel without end, over the defect's lowest form. The highest saddle over the guest's own element is the solution energy plus the barrier. The guest comes from hexagonal close-packed Cd. A relaxation volume is by how much the defect would swell the crystal at a fixed shape (which the bulk modulus also assumes), and directions are on the conventional cell's three axes.", "known_errors": "Interstitials' barriers in compounds haven't been checked against measurements. In tests, a final mesh 1.6 times as dense moved 9 barriers by 0.01 eV on average (0.4% of their size, and 0.03 eV at most), and 21 vacancies' formation energies by 0.03 eV on average (1.4% of their size, and 0.13 eV at most). Cells of twice the size moved 14 barriers by 0.09 eV on average (3.0% of their size, and 0.39 eV at most), and 12 vacancies' formation energies by 0.07 eV on average (2.3% of their size, and 0.29 eV at most). VASP in our DFT code's place moved 7 barriers by 0.01 eV on average (0.3% of their size, and 0.02 eV at most), and 4 vacancies' formation energies by 0.01 eV on average (0.3% of their size, and 0.02 eV at most). The search can miss a lower path or form. Of 53 routes that a test searched again, twice as hard and with other potentials, 4 ended with a saddle or a resting form over 0.1 eV lower, and 2 with one that much higher, by up to 23% of the barrier. ", "host": {"name": "IrSi", "structure": "MnP type", "space_group": "Pnma (62)", "r²SCAN lattice constants, Å": [5.54, 3.259, 6.265], "r²SCAN bulk modulus, GPa": 242, "supercell": "96 sites, at least 11.61 Å from their images", "formation energy, eV per atom": {"r²SCAN": -0.73, "PBEsol": -0.73, "RPBE": -0.66, "optB86b-vdW": -0.65}, "r²SCAN mean Bader charges, e": {"Ir": -1.32, "Si": 1.32}, "r²SCAN chemical potentials, in eV from the pure elements'": {"Ir-rich": {"Ir": 0.0, "Si": -1.46}, "Si-rich": {"Ir": -1.46, "Si": 0.0}}}, "values": {"migration barrier, eV": {"r²SCAN": 1.69, "PBEsol": 1.55, "RPBE": 1.6, "optB86b-vdW": 1.62}, "solution energy, eV": {"r²SCAN": 3.51, "PBEsol": 3.55, "RPBE": 3.35, "optB86b-vdW": 3.22}, "highest saddle over the guest's own element, eV": {"r²SCAN": 5.2, "PBEsol": 5.1, "RPBE": 4.96, "optB86b-vdW": 4.85}, "directions": "That barrier is for travel along [0 1 0] or any equivalent.", "migration barrier in all three dimensions, eV": {"r²SCAN": 2.08, "PBEsol": 1.97, "RPBE": 2.02, "optB86b-vdW": 2.01}, "agreement": "r²SCAN, PBEsol, RPBE and optB86b-vdW put the migration barrier from 1.55 to 1.69 eV, a spread of 8% of r²SCAN's value."}, "rates": {"about": "Each is log₁₀ of a rate in s⁻¹, as ν exp(−E/kT) with that functional's energy. ν is 2.1 THz, the frequency in a sine-shaped well of the limiting hop's r²SCAN height, length and mass. That leaves out the entropy and the number of equivalent hops, which can add two or more decades, and an error of 0.1 eV is 0.75 decades at 400 °C.", "one interstitial's passages over the highest saddle": {"100 °C": {"r²SCAN": -10.5, "PBEsol": -8.6, "RPBE": -9.3, "optB86b-vdW": -9.6}, "400 °C": {"r²SCAN": -0.4, "PBEsol": 0.7, "RPBE": 0.3, "optB86b-vdW": 0.2}, "800 °C": {"r²SCAN": 4.4, "PBEsol": 5.0, "RPBE": 4.8, "optB86b-vdW": 4.7}}}, "the lowest form, in r²SCAN": {"form": "The guest is on a site of Ir, 0.44 Å from its centre. An atom of Ir (2.6 Å from the guest) lies off the sites, 2.26 Å from an atom of Si.", "guest's nearest atoms' distances, Å": {"Si": [2.52, 2.55, 2.61, 2.81, 2.85], "Ir": [2.62, 2.73, 2.79, 2.94, 2.99, 2.99]}, "guest's Bader charge, e": 0.42, "guest's Bader volume, Å³": 14.3, "guest's moment, μB": 0.0, "relaxation volume, Å³": 26.0, "atoms around the guest (x y z from it, Å)": "Si -1.90 0.28 1.62; Si 1.93 -1.50 0.73; Si -1.04 -1.48 -1.88; Ir 1.06 1.81 -1.57; Ir 0.04 -1.44 2.32; Ir -2.65 0.13 -0.87; Si -1.24 1.95 -1.60; Si 1.93 2.00 0.62; Ir 0.08 -2.92 -0.30; Ir 2.88 0.05 -0.79; Ir 0.10 1.92 2.28; Si 1.18 0.22 -3.18"}, "the highest saddle, in r²SCAN": {"on a hop in which": "the guest moves 3.23 Å, an atom of Si moves 2.24 Å and an atom of Si moves 2.24 Å", "guest's nearest atoms' distances, Å": {"Si": [2.36, 2.36, 2.42, 2.49], "Ir": [2.59, 2.59, 2.71, 2.71, 2.71, 2.8]}, "guest's Bader charge, e": 0.07, "guest's Bader volume, Å³": 13.1, "guest's moment, μB": 0.0, "relaxation volume, Å³": 26.0, "atoms around the guest (x y z from it, Å)": "Si -0.29 -1.85 1.44; Si -0.35 1.85 1.43; Si 2.41 -0.01 -0.26; Si -1.02 0.00 -2.27; Ir 0.94 1.93 -1.44; Ir 0.94 -1.95 -1.43; Ir -1.92 1.78 -0.70; Ir -1.92 -1.78 -0.71; Ir 0.74 0.02 2.61; Ir -2.00 -0.02 1.96"}, "path": {"about": "Energies here are r²SCAN's with the quicker settings, over form A, which is the lowest with the final ones. These hops can be repeated without end, and each round advances the guest by 3.26 Å along [0 1 0] on average.", "forms": {"A": {"energy, eV": 0.0, "form": "The guest is on a site of Ir, 0.44 Å from its centre. An atom of Ir (2.6 Å from the guest) lies off the sites, 2.26 Å from an atom of Si."}, "B": {"energy, eV": 0.39, "form": "The guest is on a site of Si, 0.21 Å from its centre. An atom of Si (2.4 Å from the guest) lies off the sites, 2.33 Å from an atom of Si."}}, "hops": [{"from": "B", "to": "B", "in which": "the guest moves 3.23 Å, an atom of Si moves 2.24 Å and an atom of Si moves 2.24 Å", "top, eV": 1.67}]}, "run_times": ["r²SCAN relaxation of the perfect supercell, in our DFT code (96 atoms): 40 s on 16 vCPUs (AMD EPYC).", "r²SCAN single points at the full cutoff, on the fine mesh with a search for lower electronic states, and on the coarse mesh, in our DFT code, 6 runs (96 to 97 atoms): 30 to 42 s each on one H100.", "single points in PBEsol, RPBE, optB86b-vdW, in our DFT code, 2 runs (96 to 97 atoms): 12 to 27 s each on one H100.", "relaxations of a reference crystal or molecule in each functional, in our DFT code, 8 runs (1 to 8 atoms): 8 to 105 s each on 8 vCPUs (AMD EPYC, AMD EPYC 9755).", "a search for forms and paths with the learned potential PET-OMat-S 1.0, which only proposes structures, 2 runs (97 atoms): 1,090 to 1,367 s each on 8 vCPUs (AMD EPYC, Intel Xeon).", "a stretch of the search for the lowest path, which is many r²SCAN relaxations and elastic bands, in our DFT code (97 atoms): 334 s on one H100."]}